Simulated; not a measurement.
{"reaction": "Pt(CH3)2(CO)2 + N2H4 → Pt(CH3)2(NH2)2(CO)2", "what": "Oxidative addition in the gas: the metal inserts into the N–NH2 bond of N2H4.", "about": "One reaction of two uncharged molecules in the gas. The first is a precursor for atomic layer or chemical vapour deposition, a fragment of one or the product of its earlier exchanges, and the other a co-reactant, etchant, by-product or radical that it may meet. Such reactions run where doses overlap, and are only analogues of those on a surface. The reaction was listed by rule, so the same pair may react faster in another way, and its molecules may never have been made. Each is taken as a monomer, though some, such as BH3 and many of Al's, dimerise. Formulas show which atoms are joined, and no multiple bonds.", "method": {"program": "PySCF 2.15.1, in Gaussian basis sets with density fitting. Elements beyond Kr have scalar-relativistic core potentials, and lighter ones no relativity.", "search": "The learned potential OrbMol-v2 searched each molecule's shapes, conformers and spins. It sought the path from random guesses with the bonds half made, and by drawing the free molecules together, and followed each saddle down on both sides. Isomers of one complex are taken to interconvert freely.", "structures": "The lowest few forms of each molecule and the lowest path's saddles were relaxed in ωB97X-D3(BJ), in def2-TZVP with def2-SVP on C and H. So were that path's intermediates, and the reactants' complex and the deepest one where the potential binds them by over 34 kJ/mol, in one whole spin. That functional also gave the harmonic vibrations (by finite differences), the dipoles, the Mayer bond orders and the Hirshfeld charges, whose free atoms are spherical, spin-restricted Hartree–Fock ones.", "energies": "Single points on those structures in def2-TZVPD, with no counterpoise correction. ωB97M-V is the main method, and each molecule has the spin that is lowest in it. Open shells are unrestricted, and so is a singlet saddle, pair's complex or molecule with a partly filled d shell, where ωB97X-D3(BJ) finds that lower. Those states were tested for stability only in that functional, from which the others start. The d⁰ molecules of Cr, Ru and Os were tested too, unless a doubt says otherwise, but are taken as open shells only where all four functionals prefer that by 8 kJ/mol or more, since exact exchange favours it. Other singlet molecules are restricted and untested. r²SCAN has no exact exchange, and usually puts barriers too low. Spin–orbit coupling is left out, but for the levels of free O, OH and halogen atoms, which are from separate first-order PBE0 runs in our DFT code.", "CCSD(T)": "On restricted Hartree–Fock orbitals with a frozen core, in def2-TZVPP, plus MP2's change on going to def2-QZVPP. It isn't extrapolated to a complete basis. Transition metals' outer s and p shells, and the d shells of Ga to Br and In to I, are correlated in these valence bases with no counterpoise correction, which overbinds their saddles and complexes (by up to 26 kJ/mol, or 39%, in a few tests in MP2).", "thermal_terms": "Ideal gases at 1 bar, of rigid rotors with unscaled harmonic vibrations, each in one conformer. The entropy of modes under about 100 cm⁻¹ is damped by Grimme's formula. All the methods share these terms."}, "known_errors": ["Against measurements on small molecules, ωB97M-V missed three of our five marks. Its reaction enthalpies are off by 7 kJ/mol on average (8%) in 27 cases with no transition metal, which passed, and by 20 (24%) in 14 with one, which missed. Its 16 rates of abstraction are off threefold on average, which passed. Its 12 other rates are off twentyfold, and their changes between like cases by 106%, which missed. The worst are its only two of transition metals: Ti(NMe2)4 with NH3 is ten million times too slow, for no known reason, and Fe(CO)4 with H2, which changes spin, 20,000 times too fast. Its 20 activation energies are off by 7 kJ/mol (42%), which missed. In that order CCSD(T), which lacks that Ti case, is off by 6%, 16%, elevenfold, eightfold and 21%. Four more cases have no calculated rate. Nearly all the rates are of silanes and germanes, and none is of Mo, W, Ru, Rh or Ir, nor of an exchange between centres, a silylation, an addition to an oxo or a transfer of O.", "In 47 random cases with a rate, most of them small, a separate search from other random starts gave one over ten times higher in 1 (2%), by 300,000 times, and over ten times lower in 2.", "DFT refines only the potential's lowest saddle for a stage, unless that fails. "], "molecules": {"Pt(CH3)2(CO)2": {"spin": "singlet", "charges_e": ["Pt +0.27"], "dipole_D": 1.46, "symmetry_number": 2}, "N2H4": {"spin": "singlet", "reacting_bonds": ["N–N 1.42 Å, order 1.08"], "charges_e": ["N -0.23"], "dipole_D": 2.04, "symmetry_number": 2}, "Pt(CH3)2(NH2)2(CO)2": {"spin": "singlet", "reacting_bonds": ["Pt–N 2.11 Å, order 0.69", "Pt–N 2.02 Å, order 0.92"], "charges_e": ["Pt +0.54"], "dipole_D": 3.06, "symmetry_number": 1}}, "the_parted_bond_in_the_product": "N–N 2.79 Å, order 0.00", "reaction_enthalpy_at_298_K_kJ_mol": {"ωB97M-V": 59.2, "PW6B95-D3(BJ)": 65.9, "PBE0-D3(BJ)": 61.3, "r²SCAN-D4": 33.1, "CCSD(T)": 31.7, "range": "34.2 kJ/mol, 68% of their mean size", "signs": "agree"}, "of_which_zero_point_kJ_mol": 0.6, "reaction_entropy_at_298_K_J_mol_K": -167.1, "ωB97M-V_reaction_free_energy_at_1_bar_kJ_mol": {"100 °C": 121.7, "200 °C": 138.3, "300 °C": 154.5, "400 °C": 170.5}, "paths": [{"whole_spin": "singlet", "tries": 304, "path": "The lowest found, which DFT didn't confirm whole, so it has no rate. A lower one may exist.", "stages": [{"no_saddle_in_DFT": "The potential has one between the reactants' complex and the product. DFT converged one from it, but its descents didn't reach those minima.", "electronic_energy_of_the_potentials_saddle_over_the_free_reactants_kJ_mol": {"ωB97M-V": 354.2, "PW6B95-D3(BJ)": 338.9, "PBE0-D3(BJ)": 334.2, "r²SCAN-D4": 294.5, "range": "59.7 kJ/mol, 18% of their mean size", "signs": "agree"}}]}], "run_times": ["search over shapes, conformers and spins, with the learned potential OrbMol-v2, 3 runs (6 to 19 atoms): 16 to 165 s each on 4 vCPUs (AMD EPYC).", "ωB97X-D3(BJ) relaxations and vibrations, and single points in four functionals, in PySCF, 2 runs (13 to 19 atoms): 477 to 3,313 s each on 8 vCPUs (AMD EPYC).", "ωB97X-D3(BJ) relaxations and vibrations, and single points in four functionals, in PySCF (6 atoms): 35 s on 4 vCPUs (AMD EPYC).", "search for a reaction's path, with the learned potential OrbMol-v2, 3 runs (19 atoms): 587 to 1,349 s each on 16 vCPUs (AMD EPYC).", "ωB97X-D3(BJ) saddle search and vibrations, and single points in four functionals, in PySCF (19 atoms): 10,504 s on 8 vCPUs (AMD EPYC).", "CCSD(T) in a triple-zeta basis, and MP2 in that and a quadruple-zeta one, in PySCF (13 atoms): 2,012 s on 16 vCPUs (Intel Xeon).", "CCSD(T) in a triple-zeta basis, and MP2 in that and a quadruple-zeta one, in PySCF (6 atoms): 22 s on 4 vCPUs (AMD EPYC).", "CCSD(T) in a triple-zeta basis, and MP2 in that and a quadruple-zeta one, in PySCF (19 atoms): 5,375 s on 32 vCPUs (AMD EPYC)."]}